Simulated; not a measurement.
{"reaction": "Ru(C2H5)Cp(CO)2 + Cl → Ru(CH3CH)Cp(CO)2 + HCl", "what": "Abstraction in the gas: Cl takes H from C.", "abbreviations": {"Cp": "cyclopentadienyl, C5H5"}, "about": "One reaction of two uncharged molecules in the gas. The first is a precursor for atomic layer or chemical vapour deposition, a fragment of one or the product of its earlier exchanges, and the other a co-reactant, etchant, by-product or radical that it may meet. Such reactions run where doses overlap, and are only analogues of those on a surface. The reaction was listed by rule, so the same pair may react faster in another way, and its molecules may never have been made. Each is taken as a monomer, though some, such as BH3 and many of Al's, dimerise. Formulas show which atoms are joined, and no multiple bonds.", "method": {"program": "PySCF 2.15.1, in Gaussian basis sets with density fitting. Elements beyond Kr have scalar-relativistic core potentials, and lighter ones no relativity.", "search": "The learned potential OrbMol-v2 searched each molecule's shapes, conformers and spins. It sought the path from random guesses with the bonds half made, and by drawing the free molecules together, and followed each saddle down on both sides. Isomers of one complex are taken to interconvert freely.", "structures": "The lowest few forms of each molecule and the lowest path's saddles were relaxed in ωB97X-D3(BJ), in def2-TZVP with def2-SVP on C and H. So were that path's intermediates, and the reactants' complex and the deepest one where the potential binds them by over 34 kJ/mol, in one whole spin. That functional also gave the harmonic vibrations (by finite differences), the dipoles, the Mayer bond orders and the Hirshfeld charges, whose free atoms are spherical, spin-restricted Hartree–Fock ones.", "energies": "Single points on those structures in def2-TZVPD, with no counterpoise correction. ωB97M-V is the main method, and each molecule has the spin that is lowest in it. Open shells are unrestricted, and so is a singlet saddle, pair's complex or molecule with a partly filled d shell, where ωB97X-D3(BJ) finds that lower. Those states were tested for stability only in that functional, from which the others start. The d⁰ molecules of Cr, Ru and Os were tested too, unless a doubt says otherwise, but are taken as open shells only where all four functionals prefer that by 8 kJ/mol or more, since exact exchange favours it. Other singlet molecules are restricted and untested. r²SCAN has no exact exchange, and usually puts barriers too low. Spin–orbit coupling is left out, but for the levels of free O, OH and halogen atoms, which are from separate first-order PBE0 runs in our DFT code.", "thermal_terms": "Ideal gases at 1 bar, of rigid rotors with unscaled harmonic vibrations, each in one conformer. The entropy of modes under about 100 cm⁻¹ is damped by Grimme's formula. All the methods share these terms."}, "known_errors": ["Against measurements on small molecules, ωB97M-V missed three of our five marks. Its reaction enthalpies are off by 7 kJ/mol on average (8%) in 27 cases with no transition metal, which passed, and by 20 (24%) in 14 with one, which missed. Its 16 rates of abstraction are off threefold on average, which passed. Its 12 other rates are off twentyfold, and their changes between like cases by 106%, which missed. The worst are its only two of transition metals: Ti(NMe2)4 with NH3 is ten million times too slow, for no known reason, and Fe(CO)4 with H2, which changes spin, 20,000 times too fast. Its 20 activation energies are off by 7 kJ/mol (42%), which missed. In that order CCSD(T), which lacks that Ti case, is off by 6%, 16%, elevenfold, eightfold and 21%. Four more cases have no calculated rate. Nearly all the rates are of silanes and germanes, and none is of Mo, W, Ru, Rh or Ir, nor of an exchange between centres, a silylation, an addition to an oxo or a transfer of O.", "In 47 random cases with a rate, most of them small, a separate search from other random starts gave one over ten times higher in 1 (2%), by 300,000 times, and over ten times lower in 2.", "DFT refines only the potential's lowest saddle for a stage, unless that fails. "], "molecules": {"Ru(C2H5)Cp(CO)2": {"spin": "singlet", "reacting_bonds": ["C–H 1.10 Å, order 0.95"], "charges_e": ["Ru +0.33", "C -0.20"], "dipole_D": 2.94, "symmetry_number": 1}, "Cl": {"spin": "doublet", "dipole_D": 0.0, "symmetry_number": 1}, "Ru(CH3CH)Cp(CO)2": {"spin": "doublet", "charges_e": ["Ru +0.33"], "dipole_D": 2.87, "symmetry_number": 1}, "HCl": {"spin": "singlet", "reacting_bonds": ["Cl–H 1.28 Å, order 0.99"], "charges_e": ["Cl -0.13"], "dipole_D": 1.26, "symmetry_number": 1}}, "reaction_enthalpy_at_298_K_kJ_mol": {"ωB97M-V": -27.2, "PW6B95-D3(BJ)": -29.4, "PBE0-D3(BJ)": -34.6, "r²SCAN-D4": -45.7, "range": "18.5 kJ/mol, 54% of their mean size", "signs": "agree"}, "of_which_zero_point_kJ_mol": -20.0, "reaction_entropy_at_298_K_J_mol_K": 35.6, "ωB97M-V_reaction_free_energy_at_1_bar_kJ_mol": {"100 °C": -40.4, "200 °C": -43.9, "300 °C": -47.4, "400 °C": -50.9}, "paths": [{"whole_spin": "doublet", "tries": 336, "path": "The lowest found, which DFT didn't confirm whole, so it has no rate. A lower one may exist.", "stages": [{"no_saddle_in_DFT": "The potential has one between the reactants' complex and the products' complex. DFT converged no saddle from it.", "electronic_energy_of_the_potentials_saddle_over_the_free_reactants_kJ_mol": {"ωB97M-V": -55.5, "PW6B95-D3(BJ)": -65.0, "PBE0-D3(BJ)": -73.3, "r²SCAN-D4": -84.4, "range": "28.9 kJ/mol, 42% of their mean size", "signs": "agree"}}]}], "run_times": ["search over shapes, conformers and spins, with the learned potential OrbMol-v2, 3 runs (2 to 22 atoms): 10 to 219 s each on 4 vCPUs (AMD EPYC).", "ωB97X-D3(BJ) relaxations and vibrations, and single points in four functionals, in PySCF, 2 runs (21 to 22 atoms): 4,046 to 5,377 s each on 8 vCPUs (AMD EPYC).", "ωB97X-D3(BJ) relaxations and vibrations, and single points in four functionals, in PySCF, 2 runs (1 to 2 atoms): 4 to 8 s each on 4 vCPUs (AMD EPYC).", "search for a reaction's path, with the learned potential OrbMol-v2, 2 runs (23 atoms): 1,884 to 2,104 s each on 16 vCPUs (AMD EPYC).", "ωB97X-D3(BJ) saddle search and vibrations, and single points in four functionals, in PySCF (23 atoms): 30,760 s on 16 vCPUs (AMD EPYC).", "ωB97X-D3(BJ) relaxation of a complex, its vibrations, and single points in four functionals, in PySCF (23 atoms): 4,812 s on 16 vCPUs (Intel Xeon)."]}